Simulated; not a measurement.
{"formula": "Y4CuS2", "space_group": "Cmcm", "property": "plasma frequency and Fermi velocity", "method": {"name": "r²SCAN", "program": "The DFT code and BoltzTraP2 26.3.1", "known_error": "In our tests on 28 metals, its plasma frequencies missed the measured ones by 13% in the median and were mostly too high, most of all in the magnets Fe and FeSn, at 1.7 and 2.6 times the measured."}, "notes": ["BoltzTraP2 interpolated the bands from 836 irreducible k-points. The sums over the Fermi surface are at 300 K, without spin–orbit coupling. The plasma frequency is Drude's, unscreened. All electrons are taken to have one mean free path λ, which isn't calculated. Correlations that make electrons heavier are left out."], "values": {"plasma_frequency_eV": 2.1, "rms_fermi_velocity_1e5_m_per_s": 2.94, "resistivity_times_mean_free_path_1e-16_ohm_m2": 35.6, "lowest_plasma_frequency_eV": 1.6, "highest_plasma_frequency_eV": 2.82, "resistivity_times_mean_free_path_along_best_axis_1e-16_ohm_m2": 22.0, "resistivity_times_mean_free_path_along_worst_axis_1e-16_ohm_m2": 52.1}, "structure": {"cell": {"a": 3.864, "b": 12.677, "c": 13.533}, "sites": [["Y", "4a", 0, 0, 0], ["Y", "4c", 0, 0.4473, 0.25], ["Y", "8f", 0, 0.276, 0.6231], ["Cu", "4c", 0, 0.113, 0.25], ["S", "8f", 0, 0.3625, 0.0607]], "relaxed_in": "r²SCAN", "starting_structure": "a guess, made by putting other elements into another crystal's structure, and relaxing or resizing it with learned potentials"}, "ground_state": {"method": "r²SCAN", "program": "dft", "energy_above_hull_meV_per_atom": 8, "magnetic_order": "none"}, "notes_on_the_results": {"notes": ["The plasma frequency is 2.82 eV along a, 1.63 along b and 1.60 along c, with a root mean square of 2.10. On their own k-mesh, these sums have 0.46 states per eV and atom at the Fermi level.", "The resistivity times λ is 22.0 × 10⁻¹⁶ Ω m² along a, 51.5 along b and 52.1 along c, with a harmonic mean of 35.6."]}, "run_times": {"this_property": ["r²SCAN single point with band energies, 7 runs (14 atoms, 180 k-points): from 14 s (bands at 54 k-points) to 40 s (bands at 320 k-points) on 16 vCPUs (AMD EPYC), summing to 2.9 min.", "BoltzTraP2, band interpolation and Boltzmann transport, 4 runs (14 atoms, 8 bands): from 2 s (54 irreducible k-points) to 4 s (836 irreducible k-points) on 4 vCPUs (AMD EPYC), summing to 12 s.", "Together these used 47 vCPU-minutes."]}}